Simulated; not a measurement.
{"series": "Adsorption of MeOH on bixbyite In₂O₃(111)", "what_changes": "how the surface is ended", "about": "These values are gathered from the members' own records, and the series may have further members that aren't given here. A pair of members is compared in the methods that have both. The methods disagree on it if two put it in opposite orders, each by more than any stated margin, and it's otherwise too close to tell if one is within that margin. Signs are counted likewise. A percentage is null where the mean size is within the margin. Agreement between methods doesn't show that they're right.", "quantities": [{"quantity": "adsorption energy, in eV", "methods_and_checks": ["Plane-wave PAW DFT, with one adsorbate in a periodic slab's cell. A learned potential proposed the poses, r²SCAN+rVV10 relaxed the best, and the other functionals took its lowest structure, which they relaxed again on metals and left as it was elsewhere, so another form may be lower in them. Each value is for the lowest structure found in which the adsorbate stays whole, counted from the clean slab and the free adsorbate, and is negative for binding. A member that reacted in every start, or in effect in its lowest structure, is missing. Reactions weren't searched for and no barrier was calculated, so a member with no remark on a lower product may be only metastable too. Members can also differ in their cell, as each one's coverage shows, and unlike surfaces in their slab's thickness and in how fully they're ended."], "members": [{"member": "bare bixbyite In₂O₃(111)", "note": "0.6 per nm²; O bonded to the surface's In at 2.33 Å, hydrogen-bonded", "r²SCAN+rVV10": -1.12, "rev-vdW-DF2": -0.96, "RPBE-D3": -0.83, "HSE06-D3": -1.05, "ωB97M-V": -1.1}, {"member": "fluorinated bixbyite In₂O₃(111), with 3.4 bridging F per nm²", "note": "0.6 per nm²; O bonded to the surface's In at 2.25 Å, hydrogen-bonded; its class is unchecked against measurements", "r²SCAN+rVV10": -1.33, "rev-vdW-DF2": -1.15, "RPBE-D3": -0.99, "HSE06-D3": -1.27, "ωB97M-V": -1.29}, {"member": "fluorinated bixbyite In₂O₃(111), with 10.1 F per nm²", "note": "0.6 per nm²; O bonded to the surface's In at 2.21 Å, hydrogen-bonded; its class is unchecked against measurements", "r²SCAN+rVV10": -1.39, "rev-vdW-DF2": -1.2, "RPBE-D3": -1.02, "HSE06-D3": -1.29, "ωB97M-V": -1.38}, {"member": "hydroxylated bixbyite In₂O₃(111), with 3.4 bridging OH per nm²", "note": "0.6 per nm²; O bonded to the surface's In at 2.26 Å, hydrogen-bonded; its class is unchecked against measurements", "r²SCAN+rVV10": -1.21, "rev-vdW-DF2": -1.04, "RPBE-D3": -0.9, "HSE06-D3": -1.15, "ωB97M-V": -1.15}], "agreement": {"margin": 0.05, "all methods": {"on_each_member's_sign": {"agree": 4, "disagree": 0}, "on_each_pair's_order": {"agree": 4, "disagree": 0, "too_close_to_tell": 2}}, "rev-vdW-DF2 against r²SCAN+rVV10": {"on_each_member's_sign": {"agree": 4, "disagree": 0}, "on_each_pair's_order": {"agree": 5, "disagree": 0, "too_close_to_tell": 1}, "mean_difference": 0.175, "mean_absolute_difference_as_percent_of_the_mean_size": 13.9, "mean_absolute_difference_in_changes_between_members_as_percent_of_their_mean_size": 10.8}, "RPBE-D3 against r²SCAN+rVV10": {"on_each_member's_sign": {"agree": 4, "disagree": 0}, "on_each_pair's_order": {"agree": 5, "disagree": 0, "too_close_to_tell": 1}, "mean_difference": 0.328, "mean_absolute_difference_as_percent_of_the_mean_size": 25.9, "mean_absolute_difference_in_changes_between_members_as_percent_of_their_mean_size": 29.0}, "HSE06-D3 against r²SCAN+rVV10": {"on_each_member's_sign": {"agree": 4, "disagree": 0}, "on_each_pair's_order": {"agree": 5, "disagree": 0, "too_close_to_tell": 1}, "mean_difference": 0.0725, "mean_absolute_difference_as_percent_of_the_mean_size": 5.7, "mean_absolute_difference_in_changes_between_members_as_percent_of_their_mean_size": 14.0}, "ωB97M-V against r²SCAN+rVV10": {"on_each_member's_sign": {"agree": 4, "disagree": 0}, "on_each_pair's_order": {"agree": 5, "disagree": 0, "too_close_to_tell": 1}, "mean_difference": 0.0325, "mean_absolute_difference_as_percent_of_the_mean_size": 2.6, "mean_absolute_difference_in_changes_between_members_as_percent_of_their_mean_size": 18.3}}}]}